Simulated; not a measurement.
{"formula": "Sr2Cu6Al3", "space_group": "R-3c", "property": "Bader charges", "method": {"name": "r²SCAN, with Bader's analysis of the density", "program": "our DFT code", "known_error": "In our tests on over 100 crystals, our DFT code's and VASP's mean charges of an element differed by 0.01 e in the median, and by about 0.3 e at most, in perchlorates, where our DFT code's match a calculation with all the electrons."}, "notes": ["A Bader charge is not an oxidation state: in a salt it's usually smaller, and in an alloy it also counts how the atoms share the space.", "Our own script averages the atoms' charges, and gives any maximum of the density on a bond between two like atoms of a non-metal or metalloid to those atoms.", "Electrons between the atoms, as in an electride, count as an atom's unless the density has a maximum there."], "values": {"mean_charges_e": {"Sr": 1.34, "Cu": -1.01, "Al": 1.12}, "mean_basin_volumes_Å3": {"Sr": 18.1, "Cu": 20.7, "Al": 11.1}}, "structure": {"cell": {"a": 8.017, "c": 20.893}, "sites": [["Sr", "12c", 0, 0, 0.09], ["Cu", "36f", 0.0251, 0.3723, 0.3505], ["Al", "18e", 0.1984, 0, 0.25]], "relaxed_in": "r²SCAN", "starting_structure": "a guess, made by putting other elements into a known structure and scaling its cell"}, "ground_state": {"method": "r²SCAN", "program": "our DFT code", "energy_above_hull_meV_per_atom": 73, "magnetic_order": "none"}, "run_times": {"this_property": ["Our DFT code, r²SCAN single point with Bader charges (22 atoms, 6×6×6 k-mesh): 47 s on 16 vCPUs (Intel Xeon)."]}}